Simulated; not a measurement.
{"material": "Im-3m Ta(110) on Imma NiFe₂O₄(100) [spinel (110)]", "family": "metals on semiconductors and insulators", "design": {"substrate": "NiFe2O4", "film": "Ta", "fit": 1}, "method": "One abrupt interface between two stoichiometric slabs in vacuum, at 0 K, with the film strained to the substrate. Indices are on the axes of each space group's standard setting. Each crystal was relaxed beforehand in r²SCAN+rVV10 in VASP. The learned potential PET-MAD ranked its faces and endings, and with D3 chose the arrangement, and but for magnetic metals and some other magnets set the film's thinning and inner displacements and each slab's far face, which DFT holds as they are. r²SCAN+rVV10 in our DFT code (PAW, 480 eV, dipole correction) relaxed up to 6 Å on each side of the interface, and the same atoms of each slab alone, for up to three pairs of endings. The values are those of the pair with the highest work of separation less the cost of its two cuts, which is the potential's less what the bare slabs gain in DFT. Band edges are those of the unstrained bulk crystals in HSE06, plus any spin–orbit shift from r²SCAN in VASP, lined up by the atoms' potentials in each slab's middle, and followed to the interface along any field there.", "check_against_measurements": {"summary": "The barriers were compared with published measurements on 249 pairs, whatever face was measured and with a pair's two barriers related by its measured gap, and were 0.45 eV off for electrons and 0.53 for holes (root mean square), with the largest misses on wide gaps. Their differences between two substrates under one metal beat predicting none, though for electrons only narrowly without the gaps of over 5 eV, but those between two metals on one substrate didn't: they were 0.44 eV off against 0.38, though 70% of those measured at 0.2 eV or more had the right sign. The works were compared with those of 62 pairs, mostly from liquid drops on ceramics or glass and then raised by 28% (the median by which the solid metals' calculated surface energies exceed their liquids' measured surface tensions), and were 0.76 J/m² too high on average, most of all on nitrides, SiC and diamond, and their differences were worse than predicting none (1.04 against 0.54 J/m²). The dipole is unchecked. Where two metals' barriers were calculated to differ by 0.65 eV or more, the measured difference was typically a third of that, so a ranking of metals is the calculation's, and may not hold in real contacts. The 25 electron barriers that were calculated at 0.6 eV or less, with 1.5 eV or more for holes, were 0.5 eV too low on average. About a fifth of the library was added after this comparison: most of its magnets, ordered alloys and semimetals, every crystal of over 24 atoms, and those with Pr, Nd or a noble gas. Eleven electron barriers with those metals, seven of them Cr's, were then 0.77 eV off, or 0.43 without Cr on BN, which was 2.2 eV too low. Three more were stopped unfinished.", "properties": {"electron barrier": {"bar": "missed, with an error in a change of substrate of 0.63 eV, against a bar of 0.40 and 1.31 for predicting no change", "least_change_taken_as_resolved": "0.65 eV"}, "hole barrier": {"bar": "missed, with an error in a change of substrate of 0.80 eV, against a bar of 0.40 and 1.71 for predicting no change", "least_change_taken_as_resolved": "0.8 eV"}}, "failed": {"a barrier's change between two metals on one substrate": "an error of 0.44 eV, against a bar of 0.40 and 0.38 for predicting no change", "work of separation": "an error in a change of 1.04 J/m², against a bar of 0.45 and 0.54 for predicting no change"}}, "known_limit": "Against measurements of liquid metals on crystals with a gap, this method's works of separation did worse than predicting no change. They are those of ideal, clean faces, and can be many times the measured ones, above all on diamond, SiC and nitrides.", "warnings": ["HSE06 can miss a magnet's gap by over 1 eV. It makes those of iron(III)'s and chromium(III)'s oxides too wide, and those of manganese(II)'s compounds too narrow.", "NiFe₂O₄ is an ordered cell, which stands for a crystal whose mixed atoms are usually disordered.", "Nothing tests how far the two crystals would react in time, or whether this interface could be grown. Other faces, endings or oxygen contents can give very different values."], "caution": "Some of these results are doubtful; see the notes after them.", "substrate": {"formula": "NiFe2O4", "space_group": "Imma", "lattice_lengths_A": [5.864, 5.865, 8.24], "face": "(100)", "cells_in_the_ending": 1, "outer_planes_before_relaxing": "FeO₂, Ni₂Fe₂O₄ at 1.5 Å, Fe₂O₄ at 3.0 Å (the cut goes through a plane of Fe₂O₄, and leaves it partly filled, with FeO₂)", "on_the_relaxed_bare_face": "each element's outermost atom lies at a depth of 0.0 Å for O, 0.2 Å for Fe and 1.5 Å for Ni", "hse06_gap_eV": 2.51, "r2scan_rvv10_gap_without_spin_orbit_coupling_eV": 0.65, "spin_orbit_coupling_included": false, "bare_ionisation_energy_eV": 6.82, "bare_electron_affinity_eV": 4.3}, "film": {"formula": "Ta", "space_group": "Im-3m", "lattice_lengths_A": [3.294, 3.294, 3.294], "face": "(110)", "cells_in_the_ending": 1, "outer_planes_before_relaxing": "Ta, Ta at 2.3 Å", "note": "The lattice lengths are the unstrained crystal's, and the bare levels the strained film's.", "bare_work_function_eV": 4.86}, "fit": "6 cells of Ta(110) on 1 of NiFe₂O₄(100), with [1-1-1] along [010], in 48.3 Å² and 142 atoms; the film is strained by +2.8% and +2.1% in the plane and −2.7% along its normal", "values": {"electron_barrier_eV": 0.92, "hole_barrier_eV": 1.6, "work_of_separation_J_per_m2": 4.0, "shortest_distance_across_A": 2.05, "interface_dipole_eV": -0.36}, "standard_errors": {"electron_barrier_eV": 0.2, "hole_barrier_eV": 0.2, "interface_dipole_eV": 0.2}, "definitions": {"electron_barrier_eV": "The substrate's conduction edge less the Fermi level.", "hole_barrier_eV": "The Fermi level less the substrate's valence edge.", "work_of_separation_J_per_m2": "The energy to part the interface into two relaxed slabs, with the film still strained.", "shortest_distance_across_A": "The shortest distance between an atom of the substrate and one of the film.", "interface_dipole_eV": "How far joining raises the film's levels against the substrate's, from where a common vacuum level puts them.", "standard_errors": "Rough allowances for tied endings, a field in a slab, charge in r²SCAN's bands or a semimetal's gap on the k-mesh. They aren't statistical, and leave out the method's own error."}, "search": ["the learned potential PET-MAD, with D3's dispersion, relaxed 32 placings, and has a work of separation of 2.92 J/m² for this one", "NiFe₂O₄ ends, before relaxing and in one cell of its face, in FeO₂, Ni₂Fe₂O₄ at 1.5 Å, Fe₂O₄ at 3.0 Å (the cut goes through a plane of Fe₂O₄, and leaves it partly filled, with FeO₂)", "NiFe₂O₄'s indices are on its ordered cell's axes, and its (100) is the (110) face of its parent spinel", "the potential has no spin, and was given Mg in place of Ni and Ga in place of Fe"], "other_endings": [], "bonding": "shortest distance across 2.05 Å (Ta–O, the film's atom first); contacts within 1.17 times their covalent radii and 0.7 Å of both atoms' shortest: Ta–O 20.7 per nm² at 2.05–2.27 Å, Ta–Fe 6.2 per nm² at 2.44–2.74 Å, Ta–Ni 2.1 per nm² at 2.83 Å", "magnetism": ["bulk NiFe₂O₄ is ferrimagnetic, with 1.5 µB on Ni, 4.0 µB on Fe and 3.8 µB on Fe (opposed) and 2.0 µB for each formula unit, which came lowest from 7 collinear starts in VASP's r²SCAN before it was relaxed, by 57 meV for each magnetic atom; longer and non-collinear orders weren't tried, and the real crystal's may differ", "in our DFT code's spheres, which differ from VASP's, its magnetic atoms nearest the interface have 1.4 µB on Ni and 2.4 to 3.3 µB on Fe, against 1.5 µB on Ni and 3.3 to 3.4 µB on Fe at the bare face; inside the slab they have 3.5 to 3.8 µB on Fe and 1.6 µB on Ni", "with spins started as in the bulk, the joined cell has 29.4 µB, and its parts 32.0"], "moments_of_the_structures_atoms_bohr_magnetons": [0.05, 3.33, 0.25, 1.54, 1.54, -3.25, -3.5, 0.04, 0.06, 0.04, 0.06, 0.04, 0.11, 3.68, 3.71, -0.02, 0.1, 1.55, 1.55, -3.53, -3.49, 0.12, 0.06, 0.12, 0.06, 0.04, 0.04, 3.8, 3.8, 0.05, 0.02, 1.55, 1.55, -3.53, -3.53, 0.1, 0.11, 0.1, 0.11, 0.04, 0.04, 3.81, 3.81, 0.04, 0.04, 1.55, 1.55, -3.53, -3.53, 0.1, 0.1, 0.1, 0.1, 0.04, 0.04, 3.8, 3.8, 0.04, 0.04, 1.55, 1.55, -3.53, -3.53, 0.1, 0.1, 0.1, 0.1, 0.04, 0.03, 3.8, 3.79, 0.05, 0.04, 1.55, 1.55, -3.53, -3.53, 0.09, 0.1, 0.09, 0.1, 0.0, 0.02, 3.71, 3.76, 0.04, 0.07, 1.56, 1.56, -3.49, -3.5, 0.09, 0.05, 0.09, 0.06, 0.09, 0.03, 3.67, 3.32, 0.06, 0.07, 1.34, 1.4, -3.32, -3.07, -0.02, 0.01, -0.01, -0.01, 0.07, 2.43, -0.01, -0.0, 0.01, 0.0, 0.01, 0.0, -0.03, 0.0, -0.01, 0.08, -0.03, 0.0, -0.0, 0.0, -0.04, -0.01, 0.05, -0.01, 0.01, 0.05, 0.01, -0.01, 0.01, -0.01, -0.01, 0.02, -0.02, -0.01, -0.01, 0.02, -0.08], "structure": {"cell_A": [[5.865, 0.0, 0.0], [0.0, 8.24, 0.0], [0.0, 0.0, 48.0]], "symbols": "O Fe O Ni Ni Fe Fe O O O O O O Fe Fe O O Ni Ni Fe Fe O O O O O O Fe Fe O O Ni Ni Fe Fe O O O O O O Fe Fe O O Ni Ni Fe Fe O O O O O O Fe Fe O O Ni Ni Fe Fe O O O O O O Fe Fe O O Ni Ni Fe Fe O O O O O O Fe Fe O O Ni Ni Fe Fe O O O O O O Fe Fe O O Ni Ni Fe Fe O O O O O Fe O Ta Ta Ta Ta Ta Ta Ta Ta Ta Ta Ta Ta Ta Ta Ta Ta Ta Ta Ta Ta Ta Ta Ta Ta Ta Ta Ta Ta Ta Ta", "substrate_atoms": 112, "positions_from_the_learned_potential_A": [[1.46, 0.15, 7.06], [1.47, 1.89, 7.3], [1.47, 3.67, 7.16], [2.81, 4.22, 8.57], [0.12, 4.22, 8.57], [4.4, 1.18, 9.0], [1.46, 7.28, 8.55], [2.94, 6.17, 8.65], [2.91, 2.11, 8.65], [5.85, 6.17, 8.65], [0.02, 2.11, 8.65], [4.4, 4.18, 9.88], [1.46, 4.0, 10.05], [4.4, 6.18, 9.88], [1.46, 2.09, 10.16], [4.4, 8.12, 10.18], [1.47, 0.17, 10.12], [0.02, 8.2, 11.56], [2.91, 8.2, 11.56], [1.47, 5.12, 11.54], [4.4, 3.23, 11.5], [0.06, 2.06, 11.55], [5.75, 6.16, 11.54], [2.88, 2.06, 11.55], [3.04, 6.16, 11.54], [1.47, 0.07, 12.95], [4.4, 8.17, 12.95], [1.47, 2.06, 13.0], [4.4, 6.18, 13.0], [1.47, 4.05, 13.06], [4.4, 4.19, 13.06], [2.93, 4.12, 14.47], [5.87, 4.12, 14.47], [4.4, 1.01, 14.47], [1.47, 7.23, 14.47], [3.01, 6.16, 14.47], [2.85, 2.08, 14.47], [5.79, 6.16, 14.47], [0.08, 2.08, 14.47], [4.4, 4.19, 15.88], [1.47, 4.05, 15.88], [4.4, 6.18, 15.94], [1.47, 2.06, 15.94], [4.4, 8.17, 15.99], [1.47, 0.07, 15.99], [0.0, 0.0, 17.4], [2.93, 0.0, 17.4], [1.47, 5.13, 17.4], [4.4, 3.11, 17.4], [0.08, 2.04, 17.4], [5.79, 6.2, 17.4], [2.85, 2.04, 17.4], [3.01, 6.2, 17.4], [1.47, 0.07, 18.81], [4.4, 8.17, 18.81], [1.47, 2.06, 18.87], [4.4, 6.18, 18.87], [1.47, 4.05, 18.93], [4.4, 4.19, 18.93], [2.93, 4.12, 20.33], [0.0, 4.12, 20.33], [4.4, 1.01, 20.33], [1.47, 7.23, 20.33], [3.01, 6.16, 20.33], [2.85, 2.08, 20.33], [5.79, 6.16, 20.33], [0.08, 2.08, 20.33], [4.4, 4.19, 21.74], [1.47, 4.05, 21.74], [4.4, 6.18, 21.8], [1.47, 2.06, 21.8], [4.4, 8.17, 21.86], [1.47, 0.07, 21.86], [0.0, 0.0, 23.27], [2.93, 0.0, 23.27], [1.47, 5.13, 23.27], [4.4, 3.11, 23.27], [0.08, 2.04, 23.27], [5.79, 6.2, 23.27], [2.85, 2.04, 23.27], [3.01, 6.2, 23.27], [1.47, 0.07, 24.67], [4.4, 8.17, 24.67], [1.47, 2.06, 24.73], [4.4, 6.18, 24.73], [1.47, 4.05, 24.79], [4.4, 4.19, 24.79], [2.91, 4.11, 26.19], [0.02, 4.11, 26.21], [4.39, 1.01, 26.16], [1.47, 7.29, 26.19], [3.01, 6.17, 26.16], [2.83, 2.07, 26.25], [5.79, 6.18, 26.16], [0.11, 2.06, 26.24], [4.4, 4.22, 27.59], [1.49, 4.01, 27.72], [4.39, 6.23, 27.52], [1.47, 2.09, 27.81], [4.36, 8.18, 27.71], [1.5, 0.09, 27.75], [5.86, 0.02, 28.96], [2.9, 8.21, 29.17], [1.51, 5.0, 29.38], [4.34, 2.94, 28.88], [0.01, 1.97, 29.15], [5.84, 6.2, 28.93], [2.82, 1.96, 29.27], [3.11, 6.19, 29.0], [4.97, 8.18, 30.76], [4.54, 5.86, 30.23], [4.46, 3.64, 30.69], [0.91, 7.3, 40.94], [5.79, 0.44, 38.8], [0.9, 7.3, 36.49], [5.77, 0.45, 34.18], [0.81, 7.38, 31.97], [1.89, 1.81, 40.94], [0.9, 3.18, 38.8], [1.88, 1.81, 36.49], [0.94, 3.16, 34.17], [1.92, 1.75, 31.89], [2.86, 4.56, 40.94], [1.88, 5.93, 38.8], [2.85, 4.55, 36.49], [1.88, 5.94, 34.23], [2.93, 4.49, 31.99], [3.84, 7.3, 40.94], [2.86, 0.44, 38.8], [3.83, 7.3, 36.49], [2.8, 0.49, 34.23], [3.66, 7.31, 32.2], [4.82, 1.81, 40.94], [3.84, 3.18, 38.8], [4.81, 1.81, 36.49], [3.86, 3.15, 34.19], [4.89, 1.79, 31.72], [5.8, 4.56, 40.94], [4.81, 5.93, 38.8], [5.79, 4.55, 36.49], [4.82, 5.89, 34.26], [0.1, 4.57, 32.04]], "relaxed_positions_A": [[1.46, 0.15, 7.06], [1.47, 1.89, 7.3], [1.47, 3.67, 7.16], [2.81, 4.22, 8.57], [0.12, 4.22, 8.57], [4.4, 1.18, 9.0], [1.46, 7.28, 8.55], [2.94, 6.17, 8.65], [2.91, 2.11, 8.65], [5.85, 6.17, 8.65], [0.02, 2.11, 8.65], [4.4, 4.18, 9.88], [1.46, 4.0, 10.05], [4.4, 6.18, 9.88], [1.46, 2.09, 10.16], [4.4, 8.12, 10.18], [1.47, 0.17, 10.12], [0.02, 8.2, 11.56], [2.91, 8.2, 11.56], [1.47, 5.12, 11.54], [4.4, 3.23, 11.5], [0.06, 2.06, 11.55], [5.75, 6.16, 11.54], [2.88, 2.06, 11.55], [3.04, 6.16, 11.54], [1.47, 0.07, 12.95], [4.4, 8.17, 12.95], [1.47, 2.06, 13.0], [4.4, 6.18, 13.0], [1.47, 4.05, 13.06], [4.4, 4.19, 13.06], [2.93, 4.12, 14.47], [5.87, 4.12, 14.47], [4.4, 1.01, 14.47], [1.47, 7.23, 14.47], [3.01, 6.16, 14.47], [2.85, 2.08, 14.47], [5.79, 6.16, 14.47], [0.08, 2.08, 14.47], [4.4, 4.19, 15.88], [1.47, 4.05, 15.88], [4.4, 6.18, 15.94], [1.47, 2.06, 15.94], [4.4, 8.17, 15.99], [1.47, 0.07, 15.99], [0.0, 0.0, 17.4], [2.93, 0.0, 17.4], [1.47, 5.13, 17.4], [4.4, 3.11, 17.4], [0.08, 2.04, 17.4], [5.79, 6.2, 17.4], [2.85, 2.04, 17.4], [3.01, 6.2, 17.4], [1.47, 0.07, 18.81], [4.4, 8.17, 18.81], [1.47, 2.06, 18.87], [4.4, 6.18, 18.87], [1.47, 4.05, 18.93], [4.4, 4.19, 18.93], [2.93, 4.12, 20.33], [0.0, 4.12, 20.33], [4.4, 1.01, 20.33], [1.47, 7.23, 20.33], [3.01, 6.16, 20.33], [2.85, 2.08, 20.33], [5.79, 6.16, 20.33], [0.08, 2.08, 20.33], [4.4, 4.19, 21.74], [1.47, 4.05, 21.74], [4.4, 6.18, 21.8], [1.47, 2.06, 21.8], [4.4, 8.17, 21.86], [1.47, 0.07, 21.86], [0.0, 0.0, 23.27], [2.93, 0.0, 23.27], [1.47, 5.13, 23.27], [4.4, 3.11, 23.27], [0.08, 2.04, 23.27], [5.79, 6.2, 23.27], [2.85, 2.04, 23.27], [3.01, 6.2, 23.27], [1.47, 0.07, 24.67], [4.4, 8.17, 24.67], [1.47, 2.06, 24.73], [4.4, 6.18, 24.73], [1.47, 4.05, 24.79], [4.4, 4.19, 24.79], [2.93, 4.12, 26.2], [0.01, 4.12, 26.2], [4.4, 1.0, 26.18], [1.46, 7.25, 26.19], [2.98, 6.17, 26.18], [2.9, 2.09, 26.2], [5.8, 6.17, 26.16], [0.04, 2.08, 26.21], [4.41, 4.19, 27.59], [1.49, 3.94, 27.77], [4.38, 6.24, 27.55], [1.47, 2.05, 27.61], [4.37, 8.27, 27.81], [1.48, 0.11, 27.75], [5.96, -0.04, 29.12], [2.82, 8.1, 29.18], [1.48, 5.11, 29.23], [4.31, 2.77, 28.77], [0.03, 1.82, 29.81], [5.89, 6.25, 28.9], [2.87, 1.71, 29.81], [3.03, 6.15, 29.04], [4.52, 8.02, 30.62], [4.63, 5.61, 30.16], [4.25, 3.59, 30.67], [0.51, 7.11, 40.71], [5.39, 0.24, 38.57], [0.5, 7.1, 36.26], [5.35, 0.27, 34.01], [0.29, 7.22, 31.76], [1.49, 1.61, 40.71], [0.5, 2.98, 38.57], [1.47, 1.61, 36.26], [0.58, 2.9, 34.0], [1.44, 1.65, 31.33], [2.46, 4.36, 40.71], [1.48, 5.73, 38.57], [2.45, 4.35, 36.26], [1.47, 5.76, 34.0], [2.71, 4.26, 31.84], [3.44, 7.11, 40.71], [2.46, 0.24, 38.57], [3.43, 7.1, 36.26], [2.4, 0.29, 33.95], [3.16, 7.04, 31.84], [4.42, 1.61, 40.71], [3.43, 2.98, 38.57], [4.41, 1.61, 36.26], [3.48, 2.94, 34.03], [4.4, 1.65, 31.49], [5.4, 4.36, 40.71], [4.41, 5.73, 38.57], [5.38, 4.35, 36.26], [4.4, 5.75, 34.01], [-0.13, 4.35, 31.94]], "largest_force_eV_per_A": 0.044}, "notes_on_the_results": {"warnings": ["NiFe₂O₄'s bare levels, and so the dipole, are those of its partly filled plane, and may be far from a real surface's. So may the line-up, where the crystals hardly bond.", "The Fermi level has reached r²SCAN's own conduction band, whose carriers hold it back, so the barriers are less sure. The edges are read just behind the relaxed atoms."]}, "run_times": ["structure search with the learned potential PET-MAD and D3 (142 atoms): 323 s on 16 vCPUs (AMD EPYC).", "r²SCAN+rVV10 potentials and edges of a bulk crystal in our DFT code (14 atoms): 14 s on 16 vCPUs (AMD EPYC).", "HSE06 band edges of a bulk crystal in our DFT code (14 atoms): 34 s on 16 vCPUs (AMD EPYC).", "r²SCAN+rVV10 relaxation of a slab in our DFT code, 5 runs (30 to 142 atoms): 64 to 4,033 s each on 16 vCPUs (AMD EPYC, Intel Xeon).", "r²SCAN+rVV10 single point of a slab in our DFT code, 2 runs (112 to 142 atoms): 168 to 1,051 s each on 60 vCPUs (AMD EPYC, Intel Xeon).", "r²SCAN+rVV10 single point of a slab in our DFT code (30 atoms): 44 s on 16 vCPUs (Intel Xeon)."]}